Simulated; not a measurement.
{"property": "local vibrational modes of a defect", "host": "silicon", "formula": "Si", "defect": "B on a site of Si paired with an interstitial Cr", "symbol": "B_Si–Cr_i", "charge": "0", "space_group_of_the_host": "Fd-3m", "series": ["Local modes of B on a site of Si paired with another defect, in silicon", "Local modes of B_Si–Cr_i in silicon, by charge", "Local modes of B_Si–Cr_i(0) across hosts"], "method": "Every value is calculated by DFT, and not measured, in the plane-wave PAW program VASP 6.6.1, and is in the meta-GGA r²SCAN unless it's under another method's name. The cell has 216 sites, on the lattice of r²SCAN in our DFT code, with one mean-value k-point, a cutoff of 500 eV and the PAW files B_GW, Cr_pv and Si. Each run began with a rough one in PBEsol. The form and spin that it starts from were the lowest at this charge in HSE06, in a search of many sites, shapes and spins in our DFT code, on an earlier build, in which this charge is stable for some Fermi levels. That leaves out states whose carrier spreads into the host's bands. Such a search misses a lower form in about 4% of cases. r²SCAN relaxed that start, and moved the light atom (B#1) by ±0.02 Å along three axes. The other force constants began as the perfect supercell's in r²SCAN, with guessed springs for new bonds. Those that a local mode needs were then calculated, by further moves along it, until at least 95% of it lay along calculated moves. That analysis is by our own code. To compare methods, r²SCAN, the screened hybrid HSE06 and the GGAs PBEsol and RPBE were each set to relax the defect in a cell of 64 sites with one k-point, and to move it there along the highest of those modes, up to three (only the highest of a degenerate set), allowing for a small change in their shape. All keep that one lattice. Each method's own would change its values. There is no dispersion term, spin–orbit coupling, temperature or zero-point expansion of the lattice.", "lab_check": "For modes of heavier atoms, r²SCAN passed a check against 45 measured lines in semiconductors, with none in an oxide. It found no mode for one. Its harmonic values of the rest were 2.0% off on average and 9% at worst, and its changes between defects in one host were 8% off, with the right sign in 269 of the 270 that were over 3%. HSE06 was about 2% off, and PBEsol and RPBE 3 to 4% too low. Over both H and heavier atoms, 45 isotope shifts were 4.6% off. Most of the measured lines were read in abstracts, reviews and tables, and no mode in a gap of the host's bands was among them.", "known_error": "In four defects in silicon, a 2×2×2 k-mesh changed the local modes in this cell by at most 1.3%. But it changed the two of H beside Pt by 6% and 25%, and H beside Ag didn't converge on it, so a defect with a deep level and a soft bond can be much further off. Harder PAW files at 950 eV changed 115 defects' modes by 0.5% on average and 7% at most. Moving every atom changed three defects' by at most 0.2%. A mode near a band's edge can count as local in one cell and not in another, and one can be missed if it's weakly localised, above all in a gap, or if it lies mostly on a displaced neighbour. Under 1,000 cm⁻¹ HSE06's values, which come from its forces, are now and then rough. ", "definitions": "A local mode here lies outside the perfect crystal's phonon bands (over 1% above their top, or in a gap and 2.5% clear of them), and has at least 30% of its kinetic energy on the light atoms and their neighbours. The defect's other atoms may have modes of their own, which are given apart, and only where they were calculated and lie over 2% above the bands. The point group is that of the atoms within about 3 Å of the defect, to 0.05 Å. Modes that it makes degenerate are given as one, at their mean, since the cell's shape and its k-points can split them, and can lower the point group too. Wavenumbers are harmonic unless they're called anharmonic, and are for each element's commonest isotope. Whether a mode shows in infrared absorption or Raman scattering isn't calculated. A light atom's force constants and own wavenumbers are with every other atom held, along its three principal axes, and aren't lines of a spectrum. Its quartiles are those of the wavenumbers among which its kinetic energy along that axis is shared once all atoms move. Inside the host's bands these are rough, since they rest mostly on the perfect crystal's force constants, and are no sharp lines. A small v is a vacancy.", "notes": ["The partly guessed force constants suggest a further mode above the host's bands, on the defect's other atoms. It wasn't calculated, and may be false."], "structure_in_r²SCAN": {"shape": "One B lies on a 4-fold site of Si, with 4 Si at 2.07 to 2.17 Å and 1 Cr at 2.24 Å. One Cr lies between the sites, with 1 B at 2.24 Å and 9 Si at 2.47 to 2.79 Å. Those two atoms are 2.24 Å apart.", "point_group": "C3v", "atoms_Å": {"B#1": "0.000 0.000 0.000", "Si#2": "1.192 -1.198 -1.192", "Si#3": "-1.231 1.225 -1.290", "Si#4": "1.290 1.225 1.231", "Si#5": "-1.228 -1.294 1.229", "Cr#6": "-1.292 1.290 1.294"}, "largest_force_left_eV/Å": 0.008}, "electrons_in_r²SCAN": {"net_spin_μB": 5, "moments_in_the_atoms'_spheres_μB": {"Cr#6": 3.48}, "least_gap_within_one_spin_at_the_k_point_eV": 0.9, "energies_of_other_net_spins_above_it_unrelaxed_with_64_sites_and_one_k_point_eV": {"3 μB": 0.63, "7 μB": 1.35}}, "top_of_the_host's_phonon_bands_in_r²SCAN": "519 cm⁻¹, from the force constants of a perfect cell of 216 sites.", "local_modes": [{"r²SCAN_wavenumber_cm⁻¹": 680, "degeneracy": 1, "lies": "31% above the host's phonon bands", "shares_of_its_kinetic_energy": {"B#1": 0.87, "Si#2": 0.1}, "moves_for_a_longest_of_1": {"B#1": "-0.57 0.59 0.57", "Si#2": "0.12 -0.13 -0.12", "Cr#6": "0.03 -0.03 -0.03"}, "changes_of_bonds_with_those_moves": {"B#1–Si#2": 1.21, "B#1–Si#3": -0.35, "B#1–Si#4": -0.35, "B#1–Si#5": -0.33, "B#1–Cr#6": -1.05}, "direction_of_B#1's_move": "1° from a ⟨111⟩ direction", "isotopes_in_r²SCAN": [{"change": "¹⁰B in place of ¹¹B at B#1", "wavenumber_cm⁻¹": 709, "shift_cm⁻¹": 29.0}, {"change": "³⁰Si in place of ²⁸Si at Si#2", "wavenumber_cm⁻¹": 678, "shift_cm⁻¹": -2.3}], "by_method_with_64_sites_and_one_k_point_cm⁻¹": {"r²SCAN": 682, "HSE06": 700, "PBEsol": 672, "RPBE": 680}, "methods'_range_as_%_of_their_mean": 4.1}], "light_atoms_in_r²SCAN": [{"atom": "B#1", "neighbours_Å": {"Si#2": 2.068, "Si#3": 2.163, "Si#4": 2.163, "Si#5": 2.167, "Cr#6": 2.237}, "principal_axes": [{"axis": "-0.57 0.59 0.57", "force_constant_eV/Å²": 16.8, "own_wavenumber_cm⁻¹": 644, "quartiles_cm⁻¹": [680, 680, 680]}, {"axis": "0.69 -0.03 0.72", "force_constant_eV/Å²": 8.46, "own_wavenumber_cm⁻¹": 457, "quartiles_cm⁻¹": [410, 510, 520]}, {"axis": "-0.44 -0.81 0.39", "force_constant_eV/Å²": 8.26, "own_wavenumber_cm⁻¹": 452, "quartiles_cm⁻¹": [410, 490, 510]}]}], "bonds_by_method_with_64_sites_and_one_k_point_Å": {"B#1–Si#2": {"r²SCAN": 2.067, "HSE06": 2.065, "PBEsol": 2.063, "RPBE": 2.064}}, "host_crystal": {"primitive_cell_Å": ["0.0000 2.7221 -2.7221", "-2.7221 -2.7221 0.0000", "0.0000 2.7221 2.7221"], "supercell_matrices": {"216 sites": [[-3, -6, -3], [-3, 0, 3], [-3, 0, -3]], "64 sites": [[-2, -4, -2], [-2, 0, 2], [-2, 0, -2]]}}, "run_times": ["r²SCAN relaxation, force constants and local modes, in VASP, in the main cell (217 atoms): 22,729 s on 32 vCPUs (AMD EPYC).", "r²SCAN relaxation and displacements, in VASP, in the small cell (65 atoms): 534 s on 16 vCPUs (AMD EPYC).", "HSE06 relaxation and displacements, in VASP, in the small cell (65 atoms): 1,593 s on 32 vCPUs (AMD EPYC).", "PBEsol relaxation and displacements, in VASP, in the small cell (65 atoms): 200 s on 16 vCPUs (AMD EPYC).", "RPBE relaxation and displacements, in VASP, in the small cell (65 atoms): 414 s on 16 vCPUs (AMD EPYC).", "r²SCAN single point at another spin, in VASP, in the small cell, 2 runs (65 atoms): 65 to 91 s each on 16 vCPUs (AMD EPYC, Intel Xeon)."]}